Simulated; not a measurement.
{"formula": "Ti3Ru5P4", "space_group": "Pm", "property": "orbital make-up of the electronic states", "method": {"name": "r²SCAN, with Löwdin's projections of the states", "program": "our DFT code", "known_error": "In our tests on 61 crystals, our DFT code and VASP agreed within 0.05 eV on a centre and 1 point on a share nine times in ten, but another choice of orbitals often changes a share by 10 to 60% of itself, and typically moves a centre by 0.1 eV, or by 0.3 for an early metal's d and 0.7 for a metal's p."}, "notes": ["Our DFT code projects the states on free atoms' orbitals, made orthogonal by Löwdin's method, and our own script averages over energy, so counts and shares are approximate.", "A shell's centre is the mean energy of the middle 80% of its filled states, over all its element's atoms, and its marks are the means around their 10% and 90% points. Its count includes its share of the bonds, so a formally empty shell has one too.", "Energies are from the Fermi level, and states are counted down to −12 eV, or −17 for Ti 3d and P 3p. A shell may have gaps between its marks, so its centre is a mean and needn't be a level. Weight in a distant band can pull a mark far out, and the centre too.", "Densities of states are of both spins, and are converged to about 5%, except beside narrow peaks and in dips. Those at the Fermi level are averaged over about 0.1 eV, so beside a steep edge they take in its tail.", "The rest of the states lies in shells that aren't named, such as most elements' outer s, or in no orbital, as between the atoms. Most metals' empty p shells aren't projected on, so their neighbours' counts and shares take in part of that weight."], "structure": {"cell": {"a": 6.175, "b": 3.756, "c": 6.977, "beta": 90.4}, "sites": [["Ti", "1a", 0, 0, 0], ["Ti", "1a", 0.499, 0, 0.1557], ["Ti", "1b", 0.0466, 0.5, 0.6452], ["Ru", "1a", 0.3762, 0, 0.7606], ["Ru", "1a", 0.8763, 0, 0.3876], ["Ru", "1b", 0.1743, 0.5, 0.2628], ["Ru", "1b", 0.5582, 0.5, 0.4905], ["Ru", "1b", 0.6746, 0.5, 0.885], ["P", "1a", 0.2555, 0, 0.4501], ["P", "1a", 0.7503, 0, 0.6962], ["P", "1b", 0.2914, 0.5, 0.9458], ["P", "1b", 0.7907, 0.5, 0.207]], "relaxed_in": "r²SCAN", "starting_structure": "a guess, made by putting other elements into another crystal's structure, and relaxing or resizing it with learned potentials"}, "values": {"filled_shells": {"Ti 3d": {"electrons_per_atom": 2.9, "centre_eV": -2.36, "lower_mark_eV": -6.4, "upper_mark_eV": -0.4}, "Ru 4d": {"electrons_per_atom": 7.3, "centre_eV": -3.08, "lower_mark_eV": -6.1, "upper_mark_eV": -0.9}, "P 3p": {"electrons_per_atom": 3.5, "centre_eV": -5.43, "lower_mark_eV": -7.1, "upper_mark_eV": -2.1}}, "states_at_the_fermi_level_per_eV_per_atom": 0.52, "mean_states_per_eV_per_atom_in_ranges_from_the_fermi_level": {"−1.5 to 0 eV": 0.71, "−0.3 to 0 eV": 0.41, "0 to 0.3 eV": 0.49, "0 to 1.5 eV": 0.75}, "shares_at_the_fermi_level_percent": {"Ti 3d": 46, "Ru 4d": 41, "P 3p": 7, "the rest": 6}, "states_at_the_fermi_level_per_eV_per_atom_of_its_element": {"Ti 3d": 0.96, "Ru 4d": 0.5, "P 3p": 0.11}}, "ground_state": {"method": "r²SCAN", "program": "our DFT code", "energy_above_hull_meV_per_atom": 0, "magnetic_order": "none"}, "notes_on_the_results": {"notes": ["Within 1.5 eV of the Fermi level the density of states, per eV and atom and averaged over about 0.1 eV, is highest (1.13) at +1.05 eV. Within 1.5 eV of the Fermi level it is lowest (0.35) at +0.30 eV."]}, "run_times": {"this_property": ["Our DFT code, r²SCAN single point with density of states (12 atoms, 300 k-points, 1,980-point k-mesh for the density of states): 89 s on 16 vCPUs (AMD EPYC)."]}}